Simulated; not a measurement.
{"formula": "Rb2Tl2PdO6", "space_group": "C2/m", "property": "phonon spectrum", "method": {"name": "harmonic phonons by finite displacements in r²SCAN", "program": "The DFT code for the forces and phonopy 4.13 for the interpolation, with our own scripts for the force constants and sums", "known_error": "In our tests of r²SCAN on insulators without moments, the highest optical frequency at Γ, without any longitudinal shift, was typically 1.3% from the measured one (91 crystals) and the entropy at 298 K 1.2% (62), with nine in ten within about 6 and 4%, but one soft polar mode was 30% too low."}, "notes": ["The force constants are from frozen waves at 6 distinct wavevectors, on a superlattice that is at least 11 Å across.", "The LO–TO splitting is from Born charges and ε∞ found by perturbation theory with r²SCAN.", "The optical frequencies at Γ are without the shift of the longitudinal modes.", "The sums over the modes are given whether or not the crystal survives to each temperature, and leave out anharmonicity and thermal expansion.", "An instability between the calculated wavevectors could be missed, as could a weak one to a uniform strain.", "The Debye temperature is that of a Debye spectrum with the same mean frequency, and can lie far from the usual one, which rests on the sound waves.", "The dispersion's lines are in the reciprocal axes of the conventional cell, and run from Γ up to the wave that doubles the primitive cell. A point with * is interpolated, which is least sure for the lowest branches, and can make a real mode imaginary. At ζ = 0 the longitudinal modes have their shift for that direction.", "Wavevectors q are in the reciprocal axes of the conventional cell. After ≡ comes the shortest equivalent one.", "The vibrations are calculated without spin–orbit coupling, which can shift them with such heavy atoms.", "The remaining notes are on the crystal's structure and ground state.", "In our tests on compounds of Rh, Ir, Pd, Pt or Au with oxygen or a halogen, the gap in r²SCAN was typically 30 to 50% narrower than HSE06's, which may itself be too wide."], "values": {"has_imaginary_modes": false, "highest_frequency_cm-1": 557, "optical_frequencies_at_gamma_cm-1": [61, 63, 69, 91, 106, 116, 126, 135, 136, 140, 189, 195, 256, 272, 310, 330, 340, 368, 407, 418, 421, 430, 431, 434, 454, 458, 483, 485, 508, 519], "highest_longitudinal_frequency_at_gamma_cm-1": 557, "frequencies_at_zone_boundary_cm-1": {"q = (0, 0, 1/2)": [29, 34, 50, 57, 67, 68, 90, 107, 119, 133, 134, 139, 156, 189, 196, 260, 270, 312, 329, 334, 373, 407, 420, 422, 432, 432, 434, 451, 456, 484, 485, 508, 557], "q = (1, 0, 0) ≡ (0, 1, 0)": [38, 52, 63, 72, 88, 91, 99, 103, 104, 117, 119, 135, 138, 196, 200, 235, 290, 301, 332, 359, 371, 401, 407, 411, 431, 438, 441, 463, 490, 494, 498, 510, 511], "q = (1/2, 1/2, 0)": [41, 54, 58, 79, 86, 97, 102, 107, 107, 112, 117, 132, 138, 194, 203, 243, 286, 303, 325, 360, 370, 395, 410, 420, 430, 439, 442, 462, 486, 496, 497, 504, 510], "q = (1/2, 1/2, 1/2)": [41, 57, 61, 80, 88, 93, 100, 102, 108, 112, 117, 130, 146, 192, 205, 243, 290, 301, 325, 353, 376, 399, 405, 410, 430, 441, 443, 462, 485, 492, 496, 511, 513], "q = (1, 0, 1/2) ≡ (0, 1, 1/2)": [52, 58, 65, 76, 88, 93, 95, 103, 108, 115, 122, 125, 140, 195, 195, 240, 296, 298, 329, 361, 382, 399, 406, 410, 426, 437, 440, 468, 488, 488, 501, 503, 509]}, "dispersion_cm-1": {"(ζ, 0, 0)": {"ζ = 0": [0, 0, 0, 61, 63, 71, 91, 106, 116, 128, 135, 136, 140, 195, 227, 256, 272, 310, 334, 340, 368, 407, 418, 421, 430, 434, 445, 454, 483, 485, 508, 512, 527], "ζ = 1/2*": [40, 55, 64, 73, 79, 97, 99, 108, 111, 113, 119, 128, 143, 197, 197, 243, 288, 302, 335, 357, 368, 404, 409, 419, 422, 432, 440, 464, 485, 498, 499, 502, 512], "ζ = 1": [38, 52, 63, 72, 88, 91, 99, 103, 104, 117, 119, 135, 138, 196, 200, 235, 290, 301, 332, 359, 371, 401, 407, 411, 431, 438, 441, 463, 490, 494, 498, 510, 511]}, "(0, ζ, 0)": {"ζ = 0": [0, 0, 0, 63, 63, 69, 91, 106, 116, 126, 135, 135, 140, 189, 234, 256, 272, 310, 330, 344, 368, 407, 418, 426, 430, 431, 443, 458, 483, 485, 508, 519, 524], "ζ = 1/2*": [22, 37, 61, 65, 68, 89, 92, 105, 112, 123, 126, 130, 134, 191, 220, 260, 282, 288, 339, 345, 369, 407, 414, 416, 432, 434, 440, 460, 486, 488, 508, 512, 519], "ζ = 1": [38, 52, 63, 72, 88, 91, 99, 103, 104, 117, 119, 135, 138, 196, 200, 235, 290, 301, 332, 359, 371, 401, 407, 411, 431, 438, 441, 463, 490, 494, 498, 510, 511]}, "(0, 0, ζ)": {"ζ = 0": [0, 0, 0, 61, 63, 70, 91, 106, 116, 128, 135, 140, 173, 191, 195, 256, 272, 310, 330, 340, 375, 407, 418, 421, 430, 431, 434, 454, 459, 483, 485, 508, 557], "ζ = 1/4*": [19, 21, 46, 56, 65, 65, 91, 107, 117, 130, 134, 139, 167, 190, 196, 258, 271, 311, 332, 335, 374, 407, 419, 421, 431, 432, 434, 452, 458, 483, 485, 508, 557], "ζ = 1/2": [29, 34, 50, 57, 67, 68, 90, 107, 119, 133, 134, 139, 156, 189, 196, 260, 270, 312, 329, 334, 373, 407, 420, 422, 432, 432, 434, 451, 456, 484, 485, 508, 557]}}, "density_of_states": {"bin_width_cm-1": 40, "percent_of_modes": [2, 12, 16, 9, 4, 3, 3, 6, 6, 4, 16, 5, 14, 1]}, "mean_frequency_cm-1": 272, "mean_frequency_by_element_cm-1": {"Rb": 93, "Tl": 109, "Pd": 258, "O": 389}, "debye_temperature_of_the_mean_frequency_K": 523, "widest_gap_cm-1": 16, "branch_groups": [{"branches": 13, "range_cm-1": [0, 173], "kinetic_energy_percent": {"Rb": 46, "Tl": 41}}, {"branches": 5, "range_cm-1": [189, 312], "kinetic_energy_percent": {"O": 68, "Pd": 20, "Tl": 10}}, {"branches": 3, "range_cm-1": [325, 385], "kinetic_energy_percent": {"O": 97}}, {"branches": 12, "range_cm-1": [395, 557], "kinetic_energy_percent": {"O": 91}}], "zero_point_energy_meV_per_atom": 50.7, "vibrational_free_energy_meV_per_atom": {"50 K": 50, "100 K": 47, "200 K": 32, "298 K": 9, "600 K": -102, "1000 K": -307}, "vibrational_entropy_J_per_K_mol_atoms": {"50 K": 3.5, "100 K": 9.2, "200 K": 19.0, "298 K": 26.8, "600 K": 42.6, "1000 K": 55.0}, "isochoric_heat_capacity_J_per_K_mol_atoms": {"50 K": 5.9, "100 K": 10.8, "200 K": 17.7, "298 K": 20.9, "600 K": 23.8, "1000 K": 24.5}, "isochoric_specific_heat_at_298_K_J_per_g_K": 0.294, "mean_on_site_force_constant_N_per_m": {"Rb": 50, "Tl": 199, "Pd": 569, "O": 153}, "rms_displacement_along_one_axis_at_298_K_Å": {"Rb": 0.13, "Tl": 0.084, "Pd": 0.07, "O": 0.091}, "rms_displacement_along_one_axis_at_0_K_Å": {"Rb": 0.05, "Tl": 0.032, "Pd": 0.031, "O": 0.057}, "rms_displacement_by_axis_at_298_K_Å": {"Rb": {"a": 0.134, "b": 0.144, "c": 0.109}, "Tl": {"a": 0.072, "b": 0.071, "c": 0.103}, "Pd": {"a": 0.063, "b": 0.062, "c": 0.08}, "O": {"a": 0.087, "b": 0.087, "c": 0.096}}}, "structure": {"cell": {"a": 5.802, "b": 9.887, "c": 6.755, "beta": 106.86}, "sites": [["Rb", "4g", 0, 0.1696, 0], ["Tl", "4h", 0, 0.3348, 0.5], ["Pd", "2c", 0, 0, 0.5], ["O", "4i", 0.2365, 0, 0.3324], ["O", "8j", 0.2047, 0.149, 0.669]], "relaxed_in": "r²SCAN", "starting_structure": "a guess, made by putting other elements into another crystal's structure, and relaxing or resizing it with learned potentials"}, "ground_state": {"method": "r²SCAN", "program": "dft", "energy_above_hull_meV_per_atom": 0, "magnetic_order": "none"}, "notes_on_the_results": {"notes": ["The zone's boundary is listed only where a wave doubles the cell. The softest mode there has 69% of its kinetic energy on Tl, 16% on Pd and 14% on O, and moves the atoms mostly along b."]}, "run_times": {"this_property": ["r²SCAN single point, 23 runs (11 atoms, 128 k-points): 17 to 41 s each on 4 vCPUs (Intel Xeon), summing to 13 min.", "r²SCAN single point, 67 runs (22 atoms, 64 k-points): 7 to 45 s each on 16 vCPUs, summing to 18 min.", "r²SCAN DFPT permittivity and Born charges with their ground state (11 atoms, 100 k-points, further k-points of its own for the field's response): 13 s on 16 vCPUs (AMD EPYC).", "phonopy, phonon spectrum and thermal properties from given force constants (11 atoms): 9 s on 4 vCPUs (Intel Xeon).", "phonopy, phonon density of states from given force constants (11 atoms): 5 s on 4 vCPUs (Intel Xeon).", "phonopy, phonon dispersion from given force constants (11 atoms): 3 s on 4 vCPUs (Intel Xeon).", "Together these used 5.9 vCPU-hours."]}}